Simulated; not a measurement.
{"film": "amorphous In₂O₃", "defect": "an oxygen vacancy", "series": "Oxygen vacancies in amorphous In₂O₃, from site to site", "method": "Plane-wave PAW DFT in our DFT code, at the one k-point (¼, ¼, ¼) and at the film's own fixed lattice. r²SCAN found the structures, with the middle of a smooth cutoff at 330 eV in the searches and then at 540 eV. HSE06, DD-PBE0 and HISS are single points at those structures, at 510 eV. DD-PBE0 has 1/ε∞ = 0.243 of exact exchange, by the film's calculated ε∞, and HISS is a double range-separated hybrid. An even number of electrons was relaxed without spin, and then tested for a lower magnetic state in r²SCAN, but in the hybrids only at saddles with a narrow gap. \"HSE06, relaxed\" is no single point, but has each structure converged again in HSE06. At each charge DFT relaxed starting structures about the site, and for a full shell that stayed there a learned potential proposed more. The lowest form at the site was taken, which needn't be the lowest in the cell. Where hops were searched, it then settled, step by step, into any lower minimum that it reaches with its electrons kept, either over less than 0.2 eV or, if that minimum is no hop away, by a way no higher than its lowest hop. Values are for the settled form unless they say otherwise. A vacancy lies at that O site of the perfect film which is left over when all O are matched to those by the least movement, so it can move while trapped electrons stay on some of the same metals. An ionised one often settles at another site, and its main level then includes that move. Annealing, which wasn't done, would let an ionised one find lower sites and the glass close up further about it, and so raise its levels. A hop moves an O or H by over 1.5 Å to another site, or changes what an H is bonded to. It keeps any trapped electrons at every minimum and saddle on its way, and in r²SCAN has a barrier back of at least 0.15 eV. Its barrier is r²SCAN's highest saddle over the start, with no zero-point energy or correction for images. Where it has several, those within 0.1 eV of that one were tested too, and some lower ones, as where its prefactor is large. Its rate adds the waiting time over any of them that lengthens the wait by a quarter or more in some method. An untested one may still be the slowest. A rate is along that one way, and counts no time in any minimum but the start. A hop's end may fall further. A single hop may be undone, so these aren't the activation energies of diffusion. Climbing-image nudged elastic bands (NEBs) ran towards the likeliest neighbouring minima. A saddle was sought at each hump, and any that converged was relaxed down both sides, until saddles, or NEBs with no hump, joined the two ends, or a few rounds had run. The lowest hops found are given, with each sort of end in turn. Rates are from harmonic transition-state theory with quantum modes and no thermal expansion, times Skodje and Truhlar's tunnelling factor for a parabolic barrier. A prefactor is one saddle's rate divided by exp(−barrier/kT), so it includes the zero-point energy, which the barrier leaves out. Every method's rate has r²SCAN's prefactor, in which any other mode within 15 cm⁻¹ of zero counts as 15. The modes are the whole cell's, at the lower cutoff. Structures and charges are r²SCAN's. In, Ga and Zn count as bonded to O within 2.65, 2.35 and 2.5 Å, and to H within 2.45, 2.2 and 2.25. A bond to O is broken or made if it passes that by 0.15 Å on both sides. Coordinates are in Å from the O, the vacant site, the H or the middle of two H.", "film's_making": "The film is modelled by 7 cubic, periodic and stoichiometric cells of 180 atoms, with no surface and no hydrogen of their own. A learned potential cooled each from a melt, at 30 K/ps from 1,900 to 700 K, at no pressure. Most compositions were cooled more slowly, but those like this one then tend to crystallise. 5 more of this film's cells were dropped for beginning to crystallise. r²SCAN relaxed the cells to zero pressure, though a cube keeps a shear stress of about 1 GPa, and aged them: it put a vacancy (neutral, and +2) or a proton at each O, or a hydride beside each metal atom, relaxed, undid that and relaxed again, and kept any form that was over 0.04 eV lower with no O–O or metal–metal bond. A wider search can still find lower ones. A sputtered or ALD film isn't made so, and its structure may differ.", "known_errors": "At 34 sites r²SCAN's search was repeated with twice the effort and another seed. Of their 50 lowest barriers, 37 stayed within 0.05 eV. The rest moved by a median of 24%, and three several-fold, mostly as the defect began in another form. At the full cutoff and with opposite finite differences, 12 hops' r²SCAN prefactors moved by 0.08 of a decade (root mean square; 20%), but the harmonic approximation itself wasn't tested. Converged again in cells eight times as large, in r²SCAN at the lower cutoff, 61 barriers moved by 0.10 eV (root mean square; 12% of their mean), and most where the defect rearranges the film widely. Nine more had saddles whose filled level lay over r²SCAN's conduction edge or within 0.3 eV of it, and at least four of those ionised. Even with their electrons kept at the defect, the nine fell by 25% on average (17% in HSE06 at those structures), and two by over 75%. At the same structures, 31 r²SCAN barriers differed in VASP by 0.05 eV (root mean square; 6%). Against the RPA at the same structures, 36 barriers of defects with H were on average 12% lower in r²SCAN, and 7 to 8% in HSE06 and DD-PBE0, while HISS's scattered by 12%. For 24 of bare vacancies, the root mean square difference was 5% in HSE06 and DD-PBE0, 10% in r²SCAN and 14% in HISS. ", "lab_check": "We found no measured barrier or rate that is known to be this defect's, so these values are unchecked. Models of films' anneals and transistors' drift that were built on like calculations have missed their tests against measurements.", "cell": {"atoms": "In72 O108", "side_Å": 13.43, "film's_density_g/cm³": 6.77}, "site": "cell 5, site 174 (In3), an O that was chosen at random, apart from its cell's others", "charges": [{"charge": "+2", "start": {"vacant_O_site_in_the_perfect_film": {"its_metals_(and_how_many_O_each_has)": "In at 2.09 Å (5 O), In at 2.14 Å (6 O), In at 2.17 Å (6 O)", "Bader_charge_e": -1.28, "electron's_potential_energy_over_the_mean_at_O_eV": 0.28}}, "search": "11 relaxations at neighbouring places, 9 NEBs and 10 saddles", "hops": [{"hop": "the vacancy moves", "saddles_on_the_way": 1, "film's_change": {"furthest_move": "O by 2.26 Å", "move_over_0.5_Å": "8 O and 2 In", "bonds_broken": "8 In–O", "bonds_made": "7 In–O"}, "saddle": {"its_unstable_mode_moves_most": "O", "moving_O's_metals": "In at 2.05 Å (5 O), In at 2.08 Å (6 O), In at 2.27 Å (6 O)", "atoms_within_3.5_Å_of_the_moving_O_xyz": "O 0.00 0.00 0.00; In -1.22 -1.27 -1.04; In 1.88 0.45 0.77; In -1.03 1.88 0.75; O 1.09 2.40 0.55; O -1.71 0.45 2.22; O -2.71 1.19 -0.27; O 0.32 -1.67 -2.51; In 1.58 0.00 -2.60; O 2.84 -0.35 -1.04; O -0.67 -3.26 -0.21; O 0.22 1.50 -2.97; O 1.09 0.61 3.21; In 0.69 -3.05 1.45", "imaginary_wavenumber_cm⁻¹": 68}, "end": {"metals_about_the_emptied_site": "In5"}, "end_over_the_start_eV": {"r²SCAN": 0.36, "HSE06": 0.31, "DD-PBE0": 0.31, "HISS": 0.22, "HSE06, relaxed": 0.28}, "barrier_eV": {"r²SCAN": 0.75, "HSE06": 0.67, "DD-PBE0": 0.68, "HISS": 0.56, "HSE06, relaxed": 0.67}, "barrier's_range_across_methods": {"eV": 0.19, "percent_of_their_mean": 28}, "zero-point_change_eV": 0.01, "rates": {"100 °C": {"prefactor_THz": 3.1, "log10_of_the_rate_per_second": {"r²SCAN": 2.4, "HSE06": 3.4, "DD-PBE0": 3.3, "HISS": 4.9, "HSE06, relaxed": 3.5}, "range_in_decades": 2.5}, "250 °C": {"prefactor_THz": 3.5, "log10_of_the_rate_per_second": {"r²SCAN": 5.4, "HSE06": 6.1, "DD-PBE0": 6.0, "HISS": 7.1, "HSE06, relaxed": 6.1}, "range_in_decades": 1.8}, "400 °C": {"prefactor_THz": 3.8, "log10_of_the_rate_per_second": {"r²SCAN": 7.0, "HSE06": 7.5, "DD-PBE0": 7.5, "HISS": 8.4, "HSE06, relaxed": 7.6}, "range_in_decades": 1.4}}}, {"hop": "the vacancy moves", "saddles_on_the_way": 1, "film's_change": {"furthest_move": "O by 2.78 Å", "move_over_0.5_Å": "5 O and 2 In", "bonds_broken": "6 In–O", "bonds_made": "7 In–O"}, "saddle": {"its_unstable_mode_moves_most": "O", "moving_O's_metals": "In at 2.06 Å (4 O), In at 2.22 Å (6 O), In at 2.32 Å (5 O), In at 2.62 Å (6 O)", "atoms_within_3.5_Å_of_the_moving_O_xyz": "O 0.00 0.00 0.00; In -0.72 -1.24 1.47; In 0.96 1.94 0.46; In -0.09 -1.49 -1.77; In -2.04 1.15 -1.19; O -1.62 -2.04 -0.43; O 2.09 1.25 -1.31; O -0.67 0.36 -2.69; O -0.51 2.66 -0.92; O 2.25 0.69 1.69; In 3.13 -0.24 -0.08; O -2.12 1.70 1.80; O -0.25 -0.45 3.36", "imaginary_wavenumber_cm⁻¹": 106}, "end": {"metals_about_the_emptied_site": "In3"}, "end_over_the_start_eV": {"r²SCAN": 1.43, "HSE06": 1.62, "DD-PBE0": 1.61, "HISS": 1.79, "HSE06, relaxed": 1.61}, "barrier_eV": {"r²SCAN": 1.58, "HSE06": 1.78, "DD-PBE0": 1.78, "HISS": 2.0, "HSE06, relaxed": 1.77}, "barrier's_range_across_methods": {"eV": 0.42, "percent_of_their_mean": 23}, "zero-point_change_eV": -0.05, "rates": {"100 °C": {"prefactor_THz": 44.0, "log10_of_the_rate_per_second": {"r²SCAN": -7.7, "HSE06": -10.5, "DD-PBE0": -10.3, "HISS": -13.3, "HSE06, relaxed": -10.3}, "range_in_decades": 5.6}, "250 °C": {"prefactor_THz": 36.0, "log10_of_the_rate_per_second": {"r²SCAN": -1.7, "HSE06": -3.6, "DD-PBE0": -3.5, "HISS": -5.7, "HSE06, relaxed": -3.5}, "range_in_decades": 4.0}, "400 °C": {"prefactor_THz": 34.0, "log10_of_the_rate_per_second": {"r²SCAN": 1.7, "HSE06": 0.2, "DD-PBE0": 0.2, "HISS": -1.4, "HSE06, relaxed": 0.3}, "range_in_decades": 3.1}}}, {"hop": "the vacancy moves", "saddles_on_the_way": 1, "film's_change": {"furthest_move": "O by 1.97 Å", "move_over_0.5_Å": "6 O and 1 In", "bonds_broken": "6 In–O", "bonds_made": "6 In–O"}, "saddle": {"its_unstable_mode_moves_most": "O", "moving_O's_metals": "In at 2.05 Å (5 O), In at 2.14 Å (6 O)", "atoms_within_3.5_Å_of_the_moving_O_xyz": "O 0.00 0.00 0.00; In 0.94 1.28 -1.30; In -1.00 1.44 1.22; O 1.49 -2.22 -0.67; In 2.30 -1.13 1.10; In -2.10 -1.79 -1.10; O 0.87 2.12 1.90; O -0.32 2.96 -0.47; O -1.61 0.11 2.72; O -0.06 1.39 -3.16", "imaginary_wavenumber_cm⁻¹": 144}, "end": {"metals_about_the_emptied_site": "In4"}, "end_over_the_start_eV": {"r²SCAN": 1.36, "HSE06": 1.26, "DD-PBE0": 1.26, "HISS": 1.15, "HSE06, relaxed": 1.26}, "barrier_eV": {"r²SCAN": 1.68, "HSE06": 1.65, "DD-PBE0": 1.65, "HISS": 1.64, "HSE06, relaxed": 1.63}, "barrier's_range_across_methods": {"eV": 0.05, "percent_of_their_mean": 3}, "zero-point_change_eV": 0.01, "rates": {"100 °C": {"prefactor_THz": 5.6, "log10_of_the_rate_per_second": {"r²SCAN": -9.9, "HSE06": -9.5, "DD-PBE0": -9.6, "HISS": -9.4, "HSE06, relaxed": -9.2}, "range_in_decades": 0.7}, "250 °C": {"prefactor_THz": 6.3, "log10_of_the_rate_per_second": {"r²SCAN": -3.4, "HSE06": -3.1, "DD-PBE0": -3.1, "HISS": -3.0, "HSE06, relaxed": -2.9}, "range_in_decades": 0.5}, "400 °C": {"prefactor_THz": 6.6, "log10_of_the_rate_per_second": {"r²SCAN": 0.3, "HSE06": 0.5, "DD-PBE0": 0.4, "HISS": 0.5, "HSE06, relaxed": 0.6}, "range_in_decades": 0.4}}}]}], "note_on_the_runs": "A run of rough relaxations has up to four, with the time of all and the steps of the longest.", "run_times": ["rough r²SCAN relaxations of a search, in our DFT code, 3 runs (179 atoms): 204 to 388 s each on 8 vCPUs (AMD EPYC).", "rough r²SCAN bands, with their saddles and descents, in our DFT code, 9 runs (179 atoms): 322 to 1,231 s each on 8 vCPUs (AMD EPYC).", "r²SCAN saddle search and single point, in our DFT code, 3 runs (179 atoms): 303 to 465 s each on 8 vCPUs (AMD EPYC).", "single points in HSE06, DD-PBE0, HISS, with the search for lower states, in our DFT code, 6 runs (179 atoms): 40 to 51 s each on one H200.", "HSE06 saddle search and single point, in our DFT code, 3 runs (179 atoms): 30 to 41 s each on one H200.", "r²SCAN relaxation and single point, in our DFT code, 3 runs (179 atoms): 287 to 419 s each on 8 vCPUs (AMD EPYC).", "HSE06 relaxation and single point, in our DFT code, 3 runs (179 atoms): 20 to 29 s each on one H200.", "the whole cell's rough r²SCAN force constants, by finite differences, in our DFT code, 4 runs (179 atoms): 237 to 278 s each on one H200."]}